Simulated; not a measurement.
{"material": "amorphous As₅₄Te₄₆", "family": "chalcogenide glasses", "design": {"Ge": 0, "As": 54, "Sb": 0, "Si": 0, "Ga": 0, "chalcogens": {"Te": 100}}, "nominal_atomic_percent": {"As": 54, "Te": 46.0}, "method": "One small cell of this glass, which a learned potential quenched from the melt. r²SCAN-D3 in the DFT code relaxed the atoms without spin, in a cell whose volume the potential had set, and HSE06 was run on the result. A gap lies between a cell's highest filled and lowest empty levels at Γ. The gap without tail states leaves about four orbitals per hundred atoms out of each band. The formation energy is from the elements' crystals, with no correction. The quench is many orders of magnitude faster than any real melt's, and the glass has no hydrogen or pores, so a deposited film may be denser or lighter. This composition may crystallise or unmix when it is really melted. In tests r²SCAN-D3 lowered the potential's resting cells by 20 to 75 meV/atom, so the potential's structures are approximate.", "check_against_measurements": "None of these values has been checked against measurements.", "atoms_in_the_cell": {"As": 42, "Te": 36}, "shows_crystalline_order": false, "formation_energy_ev_per_atom": 0.111, "r2scan_gap_ev": 0.407, "r2scan_gap_without_tail_states_ev": 1.011, "hse06_gap_ev": 0.743, "hse06_gap_without_tail_states_ev": 1.329, "relaxation": {"converged": true, "steps": 8, "energy_change_ev": -2.073, "largest_force_left_ev_per_angstrom": 0.06}, "structure_from_the_learned_potential": {"cubic_cell_side_angstrom": 13.448, "positions_angstrom": {"As": [[8.443, 10.627, 0.139], [4.967, 1.675, 12.588], [8.316, 1.169, 9.111], [6.001, 5.608, 12.238], [5.538, 10.147, 6.536], [11.608, 10.265, 10.168], [8.413, 9.975, 9.758], [13.446, 13.004, 5.658], [13.354, 9.632, 7.171], [0.683, 0.217, 3.367], [7.995, 2.507, 7.001], [2.666, 0.733, 12.83], [0.604, 5.132, 7.905], [2.264, 2.509, 10.028], [6.481, 12.185, 7.709], [3.106, 0.452, 3.938], [6.03, 11.28, 0.53], [5.08, 7.092, 7.998], [3.04, 1.759, 6.073], [10.018, 0.249, 0.662], [11.435, 3.76, 6.054], [3.404, 2.484, 2.514], [5.539, 5.301, 2.219], [8.766, 11.194, 7.604], [7.57, 8.465, 12.717], [7.459, 4.854, 0.668], [10.125, 1.631, 6.025], [11.848, 8.233, 2.481], [3.688, 5.823, 9.642], [3.379, 13.304, 7.682], [1.517, 6.984, 9.259], [3.061, 11.948, 11.857], [1.306, 0.537, 8.849], [6.649, 4.346, 10.189], [11.495, 5.042, 0.391], [7.885, 9.305, 6.219], [5.555, 12.065, 11.643], [5.595, 3.131, 3.481], [13.011, 6.075, 2.108], [0.666, 1.687, 6.763], [5.434, 8.825, 0.536], [2.829, 4.043, 8.135]], "Te": [[11.793, 9.123, 12.568], [7.517, 6.535, 8.908], [4.834, 1.686, 9.904], [1.916, 7.942, 6.835], [6.636, 0.577, 5.791], [6.57, 6.718, 4.203], [12.696, 3.759, 9.696], [1.619, 6.914, 0.621], [3.955, 4.098, 12.995], [11.652, 11.943, 1.779], [13.042, 2.621, 3.461], [10.421, 4.751, 8.301], [0.678, 10.622, 9.491], [8.872, 12.026, 11.387], [0.461, 9.739, 3.326], [1.973, 4.087, 4.018], [10.759, 11.679, 4.388], [8.729, 7.097, 1.204], [9.593, 2.107, 2.518], [13.332, 3.15, 13.391], [11.444, 8.253, 8.448], [9.981, 5.085, 4.292], [11.097, 7.533, 4.956], [8.723, 2.964, 11.03], [4.918, 5.353, 5.991], [5.683, 9.9, 10.104], [2.239, 11.582, 5.944], [10.783, 0.58, 8.343], [6.888, 1.452, 1.911], [8.096, 10.556, 3.862], [2.99, 12.171, 1.066], [11.785, 6.514, 11.644], [3.671, 8.558, 12.083], [11.708, 1.218, 12.292], [2.629, 8.085, 2.913], [5.22, 10.888, 4.049]]}}, "structure_relaxed_by_dft": {"cubic_cell_side_angstrom": 13.448, "positions_angstrom": {"As": [[8.261, 10.59, 0.165], [4.865, 1.633, 12.529], [8.356, 1.327, 9.228], [5.964, 5.68, 12.218], [5.513, 10.5, 6.633], [11.634, 10.106, 10.1], [8.678, 10.12, 9.787], [0.019, 13.026, 5.628], [13.404, 9.595, 7.161], [0.857, 0.252, 3.42], [8.234, 2.588, 7.049], [2.5, 0.761, 12.591], [0.615, 5.113, 7.988], [2.424, 2.567, 9.846], [6.695, 12.362, 7.847], [3.256, 0.506, 4.019], [5.847, 11.162, 0.547], [5.087, 7.104, 7.756], [3.231, 1.603, 6.231], [9.95, 0.384, 0.765], [11.668, 3.662, 6.115], [3.352, 2.558, 2.66], [5.473, 5.382, 2.119], [8.89, 11.19, 7.553], [7.524, 8.483, 12.519], [7.391, 4.839, 0.626], [10.317, 1.524, 6.126], [11.737, 8.15, 2.453], [3.785, 5.954, 9.513], [3.325, 13.052, 7.757], [1.555, 7.081, 9.145], [2.983, 11.821, 11.796], [1.282, 0.586, 8.868], [6.629, 4.53, 10.123], [11.479, 5.067, 0.287], [7.701, 9.226, 6.559], [5.474, 12.014, 11.702], [5.61, 3.23, 3.407], [12.938, 6.002, 2.077], [0.749, 1.642, 6.705], [5.366, 8.708, 0.371], [2.915, 4.14, 8.029]], "Te": [[11.413, 9.107, 12.542], [7.525, 6.712, 8.813], [4.909, 1.595, 9.877], [1.829, 7.773, 6.633], [6.705, 0.703, 5.921], [6.72, 6.61, 4.106], [12.731, 3.81, 9.928], [1.349, 6.976, 0.434], [3.948, 4.11, 12.855], [11.492, 12.045, 1.926], [13.295, 2.684, 3.417], [10.553, 4.625, 8.29], [0.791, 10.47, 9.483], [8.91, 12.118, 11.507], [0.305, 9.623, 3.306], [2.099, 4.22, 4.267], [10.318, 11.694, 4.349], [8.756, 7.045, 1.015], [9.561, 2.21, 2.596], [13.354, 3.173, 13.27], [11.561, 8.012, 8.504], [9.778, 5.097, 4.826], [10.879, 7.61, 4.978], [8.634, 3.199, 11.124], [5.079, 5.118, 5.956], [5.861, 9.881, 10.186], [2.088, 11.43, 6.068], [10.828, 0.636, 8.609], [6.907, 1.473, 1.97], [8.143, 9.776, 3.938], [2.433, 12.213, 0.835], [12.055, 6.524, 11.553], [3.516, 8.653, 11.976], [11.694, 1.188, 12.355], [2.502, 8.05, 2.696], [5.669, 11.137, 4.032]]}}, "run_times": ["a learned potential's quench at 0.5 K/ps in LAMMPS, 4 melts to a run, 4 runs (400 atoms): 6,303 to 6,362 s each on 4 vCPUs (AMD EPYC).", "a learned potential's quench of 6 small cells in LAMMPS (81 atoms): 248 s on 4 vCPUs (AMD EPYC).", "r²SCAN-D3 relaxation, 6 runs (78 to 81 atoms): 66 to 939 s each on 16 vCPUs (AMD EPYC, Intel Xeon).", "r²SCAN-D3 single point, 6 runs (78 to 81 atoms): 9 to 14 s each on 16 vCPUs (AMD EPYC).", "HSE06 single point, 6 runs (78 to 81 atoms): 25 to 105 s each on 16 vCPUs (AMD EPYC, Intel Xeon)."]}